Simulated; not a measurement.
{"formula": "Ag3AuF12", "space_group": "P-1", "property": "magnetic ground state among collinear orders", "method": {"name": "r²SCAN", "program": "dft", "known_error": "On oxides and halides that come out as metals without a U in our tests, it told rightly whether a magnet has a net moment or is an antiferromagnet in 25 of 44, and gave moments to 32 of 38 that have no magnetic order. Its competing phases and elements may have used one too. Put on one zero, their energies agreed within 0.13 meV per atom in nine of ten, but about one magnetic run in fifty ended in another state."}, "notes": ["The moments are spins alone, and a site's is that within a sphere whose radius is about 0.4 of its atom's shortest bond.", "A label such as Ag1 counts that element's sites, in the structure's order.", "The values with spin–orbit coupling rest on a further run, with no atom moved and the spins started along c. All the others leave it out.", "The polarisation is averaged over about 0.1 eV, and is negative since it favours the spin of the negative moments.", "Without a U, r²SCAN can turn an insulating oxide or halide with moments into a metal.", "r²SCAN can give a metal moments that are too large, or that the real one lacks, and can choose the wrong order."], "caution": "Some of these results are doubtful; see the notes after them.", "structure": {"cell": {"a": 5.248, "b": 5.722, "c": 7.834, "alpha": 79.6, "beta": 85.96, "gamma": 87.26}, "sites": [["Ag", "1a", 0, 0, 0], ["Ag", "1b", 0, 0, 0.5], ["Ag", "1e", 0.5, 0.5, 0], ["Au", "1h", 0.5, 0.5, 0.5], ["F", "2i", 0.1063, 0.0031, 0.746], ["F", "2i", 0.1812, 0.6596, 0.0733], ["F", "2i", 0.2272, 0.3475, 0.4152], ["F", "2i", 0.3428, 0.1962, 0.0611], ["F", "2i", 0.2936, 0.5211, 0.7079], ["F", "2i", 0.3629, 0.8093, 0.4026]], "relaxed_in": "r²SCAN", "starting_structure": "a guess, made by putting other elements into another crystal's structure, and relaxing or resizing it with learned potentials"}, "values": {"magnetic_order": "ferrimagnetic", "kind_of_order_is_decided_in_this_method": false, "net_moment_μB_per_formula_unit": 0.03, "magnetisation_T": 0.002, "site_moments_μB": {"Ag1": 0.38, "Ag2": -0.35, "F2": 0.05}, "with_spin_orbit": {"sizes_of_spin_moments_μB": {"Ag": {"from": 0.0, "to": 0.37}}}, "without_it_on_the_same_k_points": {"sizes_of_spin_moments_μB": {"Ag": {"from": 0.0, "to": 0.37}}}, "list_of_orders": [{"order": "spins opposed in all of the Ag1–Ag2 pairs at 3.94 Å, all of the Ag1–Ag1 pairs at 5.27 Å and all at 5.70 Å (0.2 μB on Ag)", "energy_meV_per_magnetic_atom": -2.7}, {"order": "the ground state's order (spins opposed in all of the Ag1–Ag2 pairs at 3.94 Å, none of the Ag1–Ag1 pairs at 5.27 Å and none at 5.70 Å)", "energy_meV_per_magnetic_atom": -2.1}, {"order": "spins opposed in all of the Ag1–Ag2 pairs at 3.94 Å, none of the Ag1–Ag1 pairs at 5.27 Å and all at 5.70 Å (0.2 μB on Ag)", "energy_meV_per_magnetic_atom": -1.6}, {"order": "no moments", "energy_meV_per_magnetic_atom": 0}]}, "ground_state": {"method": "r²SCAN", "program": "dft", "energy_above_hull_meV_per_atom": 0}, "notes_on_the_results": {"notes": ["Another order lies about as low in the rougher runs, and the net moment is small, so the kind of order isn't decided.", "By their coarse meshes of k-points, the list's energies can be several meV off.", "Spins are opposed in all of the Ag1–Ag2 pairs at 3.92 Å and in none of the Ag1–Ag1 pairs at 5.25 Å. The pairs that F bridges at over 140° are Ag–F–Ag at 3.92 Å (148°), all opposed.", "This is the lowest state found from 13 collinear starts. The list's distances and energies, per magnetic atom, are from rougher runs with fewer k-points, on the structure relaxed from parallel spins. With the two compared states relaxed and with the full k-points, this state lies 11.1 meV per magnetic atom below the state without moments. The order that is lowest in the list ends 0.6 meV per magnetic atom above this one. The atoms that count as magnetic here are 2/3 of the Ag.", "The spin of the negative moments has a gap of 0.34 eV, with the Fermi level within 0.05 eV of its lower edge."]}}